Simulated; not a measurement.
{"material": "amorphous La₆₄Si₃₆ oxynitride with 13% N", "family": "silicate, aluminate and oxynitride glasses", "design": {"Al": 0, "Mg": 0, "Sr": 0, "La": 64, "Y": 0, "Sc": 0, "Ta": 0, "Ti": 0, "nitrogen": 13}, "nominal_atomic_percent": {"La": 24.83, "Si": 13.97, "O": 53.25, "N": 7.96}, "method": "One small cell of this glass, which a learned potential quenched from the melt. r²SCAN in the DFT code relaxed the atoms without spin, in a cell whose volume the potential had set, and HSE06 was run on the result. A gap lies between a cell's highest filled and lowest empty levels at Γ, so tail and defect states count. The formation energy is from the elements' crystals and O₂ and N₂ molecules, with no correction. The quench is many orders of magnitude faster than any real melt's, and the glass has no hydrogen or pores, so a deposited film may be denser or lighter. This composition may crystallise, unmix or lose nitrogen when it is really melted.", "check_against_measurements": "None of these values has been checked against measurements.", "atoms_in_the_cell": {"La": 19, "N": 7, "O": 42, "Si": 12}, "shows_crystalline_order": false, "formation_energy_ev_per_atom": -3.143, "r2scan_gap_ev": 3.793, "hse06_gap_ev": 4.795, "relaxation": {"converged": true, "steps": 11, "energy_change_ev": -0.136, "largest_force_left_ev_per_angstrom": 0.028}, "structure_from_the_learned_potential": {"cubic_cell_side_angstrom": 10.671, "positions_angstrom": {"La": [[6.361, 6.528, 3.796], [6.02, 8.531, 7.026], [1.062, 8.336, 1.666], [0.601, 1.766, 7.531], [1.597, 8.378, 8.477], [4.445, 1.855, 8.94], [9.095, 9.904, 9.211], [1.533, 1.861, 3.538], [1.854, 4.439, 0.082], [6.947, 4.643, 7.512], [8.105, 2.977, 0.218], [5.434, 2.386, 4.952], [9.511, 7.211, 6.176], [9.039, 6.554, 9.989], [4.86, 10.027, 2.648], [9.267, 3.514, 4.731], [3.318, 5.131, 6.734], [8.282, 10.571, 4.679], [4.984, 6.396, 10.189]], "N": [[4.97, 5.308, 1.887], [3.437, 3.262, 2.303], [0.842, 0.384, 1.484], [9.426, 9.428, 2.345], [7.624, 2.197, 5.998], [10.4, 6.104, 3.897], [2.032, 6.85, 5.36]], "O": [[10.376, 9.033, 7.27], [8.445, 6.849, 2.102], [6.746, 8.689, 2.621], [8.939, 0.778, 0.482], [3.327, 0.898, 4.721], [6.768, 2.254, 8.67], [0.121, 1.636, 5.342], [4.456, 8.37, 0.856], [2.86, 9.272, 6.111], [1.548, 4.014, 8.048], [0.64, 0.119, 9.298], [7.225, 5.013, 9.896], [7.532, 10.513, 7.438], [1.451, 4.15, 4.738], [5.151, 6.202, 7.685], [4.656, 7.91, 4.841], [4.364, 8.84, 8.916], [9.504, 1.419, 3.013], [9.712, 4.337, 6.988], [2.356, 5.771, 2.886], [9.007, 4.285, 2.302], [7.654, 8.355, 5.284], [6.119, 2.734, 1.325], [4.305, 3.858, 10.353], [4.919, 0.192, 0.073], [2.54, 9.818, 10.576], [10.228, 4.309, 9.652], [0.046, 8.32, 10.249], [7.937, 7.167, 7.961], [4.396, 4.815, 4.498], [6.328, 0.592, 3.807], [9.131, 1.577, 8.364], [7.536, 5.206, 5.249], [7.83, 8.485, 0.181], [2.662, 8.89, 3.446], [0.081, 6.016, 1.195], [2.7, 6.295, 9.822], [2.209, 1.946, 10.24], [4.764, 3.342, 7.021], [0.211, 6.366, 8.128], [5.065, 0.155, 6.505], [2.752, 0.864, 7.409]], "Si": [[4.177, 9.49, 10.384], [8.127, 8.499, 1.788], [3.73, 4.822, 2.998], [1.523, 0.52, 10.608], [7.713, 1.49, 7.535], [0.084, 4.751, 8.153], [1.348, 5.719, 4.262], [9.689, 5.752, 2.408], [9.811, 0.351, 1.801], [3.499, 0.13, 6.175], [4.816, 3.657, 1.258], [3.016, 8.144, 4.86]]}}, "structure_relaxed_by_dft": {"cubic_cell_side_angstrom": 10.671, "positions_angstrom": {"La": [[6.358, 6.513, 3.781], [6.031, 8.539, 7.032], [1.211, 8.312, 1.541], [0.588, 1.837, 7.57], [1.514, 8.466, 8.367], [4.442, 1.804, 8.964], [9.047, 9.93, 9.233], [1.52, 1.8, 3.575], [1.854, 4.442, 0.1], [6.924, 4.64, 7.506], [8.106, 2.974, 0.16], [5.43, 2.377, 4.97], [9.462, 7.195, 6.141], [9.044, 6.561, 9.982], [4.864, 9.976, 2.733], [9.313, 3.561, 4.715], [3.326, 5.134, 6.744], [8.331, 10.584, 4.704], [4.982, 6.412, 10.217]], "N": [[4.989, 5.296, 1.882], [3.453, 3.239, 2.313], [0.884, 0.348, 1.446], [9.442, 9.411, 2.365], [7.616, 2.222, 5.994], [10.412, 6.063, 3.901], [2.057, 6.829, 5.355]], "O": [[10.355, 9.077, 7.206], [8.45, 6.825, 2.114], [6.739, 8.646, 2.584], [8.968, 0.779, 0.514], [3.352, 0.867, 4.778], [6.735, 2.223, 8.666], [0.131, 1.654, 5.38], [4.169, 8.359, 0.973], [2.923, 9.232, 6.154], [1.555, 4.078, 8.058], [0.542, 0.173, 9.284], [7.225, 5.013, 9.845], [7.537, 10.513, 7.411], [1.446, 4.141, 4.744], [5.147, 6.221, 7.659], [4.635, 7.959, 4.726], [4.562, 8.761, 9.062], [9.64, 1.383, 3.044], [9.736, 4.354, 6.979], [2.377, 5.758, 2.881], [9.089, 4.278, 2.234], [7.63, 8.359, 5.28], [6.122, 2.731, 1.268], [4.285, 3.855, 10.344], [4.875, 0.146, 0.212], [2.524, 9.858, 10.358], [10.216, 4.31, 9.629], [0.049, 8.339, 10.184], [7.922, 7.218, 7.957], [4.409, 4.815, 4.5], [6.345, 0.571, 3.86], [9.101, 1.605, 8.363], [7.573, 5.233, 5.227], [7.857, 8.476, 0.193], [2.558, 8.95, 3.491], [0.113, 6.074, 1.181], [2.705, 6.278, 9.865], [2.19, 1.947, 10.175], [4.733, 3.332, 7.038], [0.174, 6.402, 8.117], [5.038, 0.203, 6.639], [2.687, 0.789, 7.457]], "Si": [[4.145, 9.46, 10.451], [8.15, 8.479, 1.796], [3.75, 4.806, 2.995], [1.495, 0.534, 10.549], [7.694, 1.489, 7.52], [0.086, 4.79, 8.152], [1.362, 5.708, 4.248], [9.731, 5.763, 2.392], [9.854, 0.319, 1.806], [3.488, 0.115, 6.233], [4.812, 3.651, 1.245], [2.99, 8.156, 4.848]]}}, "run_times": ["a learned potential's quench at 7 K/ps in LAMMPS, 4 melts to a run, 4 runs (402 atoms): 2,241 to 2,268 s each on 4 vCPUs (Intel Xeon).", "a learned potential's quench of 6 small cells in LAMMPS (80 atoms): 221 s on 4 vCPUs (AMD EPYC).", "r²SCAN relaxation, 6 runs (80 to 82 atoms): 41 to 61 s each on 16 vCPUs (AMD EPYC).", "r²SCAN single point, 6 runs (80 to 82 atoms): 7 to 18 s each on 16 vCPUs (AMD EPYC, Intel Xeon).", "HSE06 single point, 6 runs (80 to 82 atoms): 15 to 43 s each on 16 vCPUs (AMD EPYC, Intel Xeon)."]}